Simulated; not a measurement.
{"capacitor": "A film of wurtzite Al₀.₆₇Sc₀.₃₃N (0001), 8 cation planes thick, at the polar bulk's lattice, between Pt(111) electrodes, polarised upwards, with one added N atom in the layer of cation plane 6", "model": "It's a periodic stack at 0 K, which starts as one domain with abrupt, coherent interfaces, though the search may move their outermost anions. One slab of the electrode joins the film's top to the next image's bottom, which shorts the capacitor. The cell's area is 55.3 Å², each plane has 6 of the film's cations, and the electrodes are strained onto it. The alloy is one ordered arrangement, with the same composition in every layer, and its rarer cations in zigzag chains of neighbours across the film, so its gap can differ from a random alloy's. Unless a change is named, the film starts stoichiometric, in whole bilayers. Polarisation is counted from the flat, layered form's, so it points to the metal-polar face.", "method": "Plane-wave PAW DFT in VASP 6.6.1 at 520 eV, with 3 irreducible k-points, Gaussian smearing of 0.15 eV and no spin. For each face the learned potential PET-MAD proposed structures, from a basin-hopping search of the registry and the outermost atoms' places, at one orientation of the electrode. Where it found several low ones, they were ranked by three DFT steps each, in a film of 6 cation planes whose middle was held as in the bulk. The whole stack's atoms and its third cell vector were then relaxed in r²SCAN+rVV10, with PET-MAD proposing the steps. Every other method is a single point on that structure. In that relaxed stack PET-MAD tried 24 places for the atom. After three DFT steps its best starts had 0.00 eV and 0.10 eV over the one that was relaxed in r²SCAN+rVV10, as a neutral cell. The defect repeats every 55 Å² (1.8×10¹⁴ cm⁻²), with its nearest image 5.6 Å away. A defect can trade electrons with the electrodes, and a charged one is then a sheet of charge, which can cost more than a dilute one would. The N comes from N₂ at 0 K, with no zero-point energy or correction of the molecule's binding. Where atoms took each other's sites, the defect is given where it ended. The bands' shifts are those of the electrostatic potential at the cations. A barrier is the distance from the Fermi level to the film's band edge, extrapolated to its outermost cations along the straight line of the electrostatic potential at its middle's atoms, whose slope is the field. In a polar (001) fluorite that line is fitted with a tail from each face, which falls to 31% a plane, so its field is the one that the middle would have without the faces' distortions. r²SCAN+rVV10's edges are those of a crystal that repeats the film's middle, on a Γ-centred mesh and without spin–orbit coupling. A layer's offset is null where it lacks a fifth or more of the bulk's anions.", "known_errors": "These energies have no measured values to be checked against. Faces of nearly the same energy can have very different barriers, and the search can miss a lower one. Between HfO₂, Hf₀.₅Zr₀.₅O₂ and ZrO₂ on one electrode, beyond the usual shift between those films, 30% of the barriers differed by over 0.25 eV (14% of their mean), and the worst by 2.5 eV, which can reverse the change on switching. So such a difference may come from the face that was found, and not from the film or electrode.", "numerical_checks": "The relaxation took 5 DFT points, and left a largest force of 0.018 eV/Å. A single point with spin ended with moments of up to 0.28 µB, on N, and an energy 0.145 eV a cell lower.", "the_film's_bulk": {"lattice": "stress-free", "atoms_in_its_cell": 12, "that_cell's_r²SCAN+rVV10_edges_A": [5.636, 5.657, 4.96], "angles_deg": [90.0, 90.0, 119.9], "gaps_eV": {"r²SCAN+rVV10": 3.28, "PBEsol": 2.8, "LDA": 2.75, "RPBE": 2.94, "TASK": 3.93, "HSE06": 4.2}, "the_polar_phase's_r²SCAN+rVV10_polarisation_across_the_film_uC_per_cm2": 106.3, "its_PBEsol_optical_permittivity": 5.7}, "the_electrodes": {"crystal": "fcc Pt", "face": "Pt(111)", "r²SCAN+rVV10_bulk_a_b_c_A": [3.935, 3.935, 3.935], "principal_strains_to_fit_the_film_percent": [1.8, 1.3], "atomic_planes": 5, "atoms_in_its_first_plane": {"Pt": 8}}, "energy_to_make_it_eV": {"r²SCAN+rVV10": 3.07, "PBEsol": 2.76, "LDA": 2.35, "RPBE": 3.48, "the_methods_agree_in_sign": "yes", "PBEsol_on_a_finer_k-mesh": 2.77, "r²SCAN+rVV10_with_spin": 2.94}, "without_the_defect": {"outcome": "It stays polar, with 102% of the bulk's polarisation across its middle.", "r²SCAN+rVV10_barriers_at_the_bottom_and_top_eV": {"for_electrons": [1.89, 2.22], "for_holes": [1.45, 1.12]}, "r²SCAN+rVV10_upward_field_MV_per_cm": 1.9}, "r²SCAN+rVV10_surroundings": {"the_moved_or_added_atom": {"height_above_the_bottom_cation_plane_A": 12.79, "its_nearest_atoms_A": "N 1.38; Al 1.82; Sc 2.10; Sc 2.14; Al 2.47; N 2.63; N 2.85; N 2.88", "Bader_charge_e": -1.18}, "electrons_that_the_electrode's_own_atoms_gain_at_the_bottom_and_top_by_Bader": [-0.01, -0.05], "cation_planes_from_the_bottom": {"height_A": [0.0, 2.52, 5.02, 7.5, 9.97, 12.57, 15.05, 17.57], "cations'_offset_above_their_layer's_anions_A": [0.45, 0.53, 0.52, 0.51, 0.51, 0.64, 0.49, 0.53], "that_offset_in_the_bulk_A": [0.5, 0.5, 0.5, 0.5, 0.5, 0.5, 0.5, 0.5], "states_at_the_Fermi_level_per_eV_and_cation": [0.022, 0.0026, 0.002, 0.0024, 0.031, 0.039, 0.036, 0.017], "cations'_mean_Bader_charge_e": [2.23, 2.23, 2.23, 2.23, 2.23, 2.22, 2.23, 2.19], "that_offset_without_the_defect_A": [0.44, 0.52, 0.52, 0.51, 0.51, 0.51, 0.51, 0.56], "the_defect's_shift_of_the_bands_against_the_Fermi_level_eV": [0.02, 0.02, 0.03, 0.12, 0.14, 0.06, 0.02, 0.02]}}, "r²SCAN+rVV10_structure": {"formula": "Sc16N49Al32Pt40", "cell_A": [[5.636, 0.0, 0.0], [0.0, 9.81, 0.0], [1.498, -0.845, 31.563]], "only_these_atoms_are_printed": "those within 4.5 Å of the defect", "atoms_x_y_z_A": "N 1.83 6.79 9.38; N 1.86 3.16 9.43; N 4.98 4.93 9.49; Sc 2.86 4.99 9.71; Al 0.07 6.61 10.03; Al 0.08 3.27 10.04; Al 2.87 1.71 10.05; N 2.93 5.37 11.76; N 0.14 6.72 11.91; N 2.95 8.14 11.91; N 2.89 1.72 11.93; N 0.08 3.11 11.94; Al 1.88 6.74 12.52; Al 4.72 8.14 12.54; Al 4.65 1.68 12.57; Sc 4.83 4.91 12.57; Al 1.76 2.96 12.72; N 2.79 4.47 12.79; N 1.84 6.62 14.40; N 4.65 7.98 14.43; N 4.55 1.73 14.46; N 1.70 2.89 14.58; N 4.89 4.86 14.81; Sc 2.74 4.76 14.91; Al 2.88 8.04 15.07; Al 0.07 6.55 15.08; Al 5.59 3.13 15.15; Al 2.81 1.53 15.15; N 2.65 4.80 17.20"}, "run_times": ["r²SCAN+rVV10 relaxation of the film's bulk crystal in VASP (12 atoms): 1,844 s on 32 vCPUs (AMD EPYC).", "r²SCAN+rVV10, PBEsol, LDA, RPBE, TASK band edges of the film's bulk crystal in VASP (12 atoms): 82 s on 32 vCPUs (Intel Xeon).", "HSE06 band edges of the film's bulk crystal in VASP (12 atoms): 927 s on 32 vCPUs (AMD EPYC).", "r²SCAN+rVV10 Berry phases and PBEsol optical permittivity of the film's bulk crystal in VASP (12 atoms): 672 s on 32 vCPUs (AMD EPYC).", "r²SCAN+rVV10 relaxation of an electrode's bulk crystal in VASP (4 atoms): 309 s on 16 vCPUs (AMD EPYC).", "r²SCAN+rVV10 relaxation and single points of a molecule in VASP (2 atoms): 178 s on 16 vCPUs (AMD EPYC).", "search for an interface's structure with the learned potential PET-MAD, 2 runs (88 atoms): 387 to 503 s each on 32 vCPUs (AMD EPYC, Intel Xeon).", "first relaxation of a capacitor with the learned potential PET-MAD, 7 runs (112 to 136 atoms): 14 to 24 s each on 8 vCPUs (AMD EPYC).", "r²SCAN+rVV10 relaxation of a capacitor in VASP, with steps from PET-MAD, 10 runs (112 to 137 atoms): 1,285 to 2,631 s each on 32 vCPUs (AMD EPYC, Intel Xeon).", "search for a defect's site with the learned potential PET-MAD (136 atoms): 120 s on 32 vCPUs (AMD EPYC).", "r²SCAN+rVV10 single point of a capacitor in VASP, with Bader charges by critic2, 2 runs (136 to 137 atoms): 1,056 to 1,231 s each on 32 vCPUs (AMD EPYC).", "PBEsol, LDA, RPBE single points of a capacitor in VASP, 2 runs (136 to 137 atoms): 928 to 996 s each on 32 vCPUs (Intel Xeon).", "PBEsol single point of a capacitor in VASP, 2 runs (136 to 137 atoms): 1,068 to 1,439 s each on 32 vCPUs (AMD EPYC).", "r²SCAN+rVV10 single point of a capacitor with spin in VASP, 2 runs (136 to 137 atoms): 2,439 to 4,445 s each on 32 vCPUs (AMD EPYC, Intel Xeon).", "TASK single point of a capacitor in VASP (136 atoms): 928 s on 32 vCPUs (Intel Xeon).", "r²SCAN+rVV10 band edges and Berry phase of a crystal that repeats the film's middle in VASP (12 atoms): 83 s on 32 vCPUs (AMD EPYC)."]}